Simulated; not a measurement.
{"material": "Fm-3m Yb(110) on F-43m SiGe(110)", "family": "metals on semiconductors and insulators", "design": {"substrate": "SiGe", "film": "Yb", "fit": 1}, "method": "One abrupt interface between two stoichiometric slabs in vacuum, at 0 K, with the film strained to the substrate. Indices are on the axes of each space group's standard setting. Each crystal was relaxed beforehand in r²SCAN+rVV10 in VASP. The learned potential PET-MAD ranked its faces and endings, and with D3 chose the arrangement, and but for magnetic metals and some other magnets set the film's thinning and inner displacements and each slab's far face, which DFT holds as they are. r²SCAN+rVV10 in our DFT code (PAW, 480 eV, dipole correction) relaxed up to 6 Å on each side of the interface, and the same atoms of each slab alone, for up to three pairs of endings. The values are those of the pair with the highest work of separation less the cost of its two cuts, which is the potential's less what the bare slabs gain in DFT. Band edges are those of the unstrained bulk crystals in HSE06, plus any spin–orbit shift from r²SCAN in VASP, lined up by the atoms' potentials in each slab's middle, and followed to the interface along any field there.", "check_against_measurements": {"summary": "The barriers were compared with published measurements on 249 pairs, whatever face was measured and with a pair's two barriers related by its measured gap, and were 0.45 eV off for electrons and 0.53 for holes (root mean square), with the largest misses on wide gaps. Their differences between two substrates under one metal beat predicting none, though for electrons only narrowly without the gaps of over 5 eV, but those between two metals on one substrate didn't: they were 0.44 eV off against 0.38, though 70% of those measured at 0.2 eV or more had the right sign. The works were compared with those of 62 pairs, mostly from liquid drops on ceramics or glass and then raised by 28% (the median by which the solid metals' calculated surface energies exceed their liquids' measured surface tensions), and were 0.76 J/m² too high on average, most of all on nitrides, SiC and diamond, and their differences were worse than predicting none (1.04 against 0.54 J/m²). The dipole is unchecked. Where two metals' barriers were calculated to differ by 0.65 eV or more, the measured difference was typically a third of that, so a ranking of metals is the calculation's, and may not hold in real contacts. The 25 electron barriers that were calculated at 0.6 eV or less, with 1.5 eV or more for holes, were 0.5 eV too low on average. About a fifth of the library was added after this comparison: most of its magnets, ordered alloys and semimetals, every crystal of over 24 atoms, and those with Pr, Nd or a noble gas. Eleven electron barriers with those metals, seven of them Cr's, were then 0.77 eV off, or 0.43 without Cr on BN, which was 2.2 eV too low. Three more were stopped unfinished.", "properties": {"electron barrier": {"bar": "missed, with an error in a change of substrate of 0.63 eV, against a bar of 0.40 and 1.31 for predicting no change", "least_change_taken_as_resolved": "0.65 eV"}, "hole barrier": {"bar": "missed, with an error in a change of substrate of 0.80 eV, against a bar of 0.40 and 1.71 for predicting no change", "least_change_taken_as_resolved": "0.8 eV"}}, "failed": {"a barrier's change between two metals on one substrate": "an error of 0.44 eV, against a bar of 0.40 and 0.38 for predicting no change", "work of separation": "an error in a change of 1.04 J/m², against a bar of 0.45 and 0.54 for predicting no change"}}, "warnings": ["Nothing tests how far the two crystals would react in time, or whether this interface could be grown. Other faces, endings or oxygen contents can give very different values."], "caution": "Some of these results are doubtful; see the notes after them.", "substrate": {"formula": "SiGe", "space_group": "F-43m", "lattice_lengths_A": [5.53, 5.53, 5.53], "face": "(110)", "cells_in_the_ending": 1, "outer_planes_before_relaxing": "SiGe, SiGe at 2.0 Å", "on_the_relaxed_bare_face": "each element's outermost atom lies at a depth of 0.0 Å for Ge and 0.8 Å for Si", "hse06_gap_eV": 1.01, "r2scan_rvv10_gap_without_spin_orbit_coupling_eV": 0.72, "spin_orbit_coupling_included": true, "bare_ionisation_energy_eV": 5.18, "bare_electron_affinity_eV": 4.17}, "film": {"formula": "Yb", "space_group": "Fm-3m", "lattice_lengths_A": [5.35, 5.35, 5.35], "face": "(110)", "cells_in_the_ending": 1, "outer_planes_before_relaxing": "Yb, Yb at 1.9 Å", "note": "The lattice lengths are the unstrained crystal's, and the bare levels the strained film's.", "bare_work_function_eV": 2.8}, "fit": "1 cell of Yb(110) on 1 of SiGe(110), with [1-10] along [1-10], in 21.6 Å² and 33 atoms; the film is strained by +3.4% and +3.4% in the plane and −1.3% along its normal", "values": {"electron_barrier_eV": 0.44, "hole_barrier_eV": 0.57, "work_of_separation_J_per_m2": 3.01, "shortest_distance_across_A": 2.86, "interface_dipole_eV": -1.81}, "standard_errors": {}, "definitions": {"electron_barrier_eV": "The substrate's conduction edge less the Fermi level.", "hole_barrier_eV": "The Fermi level less the substrate's valence edge.", "work_of_separation_J_per_m2": "The energy to part the interface into two relaxed slabs, with the film still strained.", "shortest_distance_across_A": "The shortest distance between an atom of the substrate and one of the film.", "interface_dipole_eV": "How far joining raises the film's levels against the substrate's, from where a common vacuum level puts them."}, "search": ["the learned potential PET-MAD, with D3's dispersion, relaxed 32 placings, and has a work of separation of 2.72 J/m² for this one", "SiGe ends, before relaxing and in one cell of its face, in SiGe, SiGe at 2.0 Å", "the far face of SiGe, away from the interface, is capped with hydrogen, which the count of atoms includes", "the potential has no spin, and was given Ca in place of Yb"], "other_endings": [], "bonding": "shortest distance across 2.86 Å (Yb–Si, the film's atom first); contacts within 1.17 times their covalent radii and 0.7 Å of both atoms' shortest: Yb–Si 18.5 per nm² at 2.86–3.25 Å, Yb–Ge 18.5 per nm² at 2.86–3.54 Å", "structure": {"cell_A": [[3.911, 0.0, 0.0], [0.0, 5.53, 0.0], [0.0, 0.0, 50.4]], "symbols": "Ge Si Ge Si Ge Si Ge Si Ge Si Ge Si Ge Si Ge Si Ge Si Ge Si Ge Si Ge Si H H Yb Yb Yb Yb Yb Yb Yb", "substrate_atoms": 26, "positions_from_the_learned_potential_A": [[1.96, 2.75, 8.74], [0.01, 1.4, 8.73], [0.01, 0.0, 10.66], [1.96, 4.15, 10.66], [1.96, 2.77, 12.62], [0.0, 1.38, 12.62], [0.0, 0.0, 14.57], [1.96, 4.15, 14.57], [1.96, 2.77, 16.53], [0.0, 1.38, 16.53], [0.0, 5.53, 18.48], [1.96, 4.15, 18.48], [1.96, 2.77, 20.44], [0.0, 1.38, 20.44], [0.0, 0.0, 22.39], [1.96, 4.15, 22.39], [1.96, 2.77, 24.35], [0.0, 1.38, 24.35], [0.0, 5.52, 26.29], [1.95, 4.14, 26.32], [1.95, 2.76, 28.28], [3.91, 1.37, 28.25], [3.91, 5.47, 30.15], [1.95, 4.08, 30.32], [1.96, 3.64, 7.49], [0.01, 0.52, 7.52], [1.68, 1.53, 42.91], [3.64, 4.3, 41.01], [1.69, 1.54, 39.1], [3.64, 4.31, 37.11], [1.74, 1.54, 35.24], [3.86, 4.29, 33.04], [1.95, 1.5, 31.56]], "relaxed_positions_A": [[1.96, 2.75, 8.74], [0.01, 1.4, 8.73], [0.01, 0.0, 10.66], [1.96, 4.15, 10.66], [1.96, 2.77, 12.62], [0.0, 1.38, 12.62], [0.0, 0.0, 14.57], [1.96, 4.15, 14.57], [1.96, 2.77, 16.53], [0.0, 1.38, 16.53], [0.0, 5.53, 18.48], [1.96, 4.15, 18.48], [1.96, 2.77, 20.44], [0.0, 1.38, 20.44], [0.0, 0.0, 22.39], [1.96, 4.15, 22.39], [1.96, 2.77, 24.35], [0.0, 1.38, 24.35], [-0.0, 5.53, 26.3], [1.95, 4.14, 26.32], [1.95, 2.78, 28.31], [3.9, 1.38, 28.25], [3.9, 5.49, 30.17], [1.94, 4.07, 30.39], [1.96, 3.64, 7.49], [0.01, 0.52, 7.52], [1.76, 1.52, 42.45], [3.72, 4.29, 40.55], [1.77, 1.53, 38.64], [3.73, 4.29, 36.65], [1.81, 1.53, 35.04], [3.88, 4.29, 32.96], [1.95, 1.48, 31.61]], "largest_force_eV_per_A": 0.012}, "notes_on_the_results": {"known_limit": "Against measurements of liquid metals on crystals with a gap, this method's works of separation did worse than predicting no change. They are those of ideal, clean faces, and can be many times the measured ones, above all on diamond, SiC and nitrides. Our DFT code often warns that a k-mesh, which is shifted off Γ, lacks the crystal's symmetry. For 107 bulk crystals with that warning, the HSE06 gaps were within 0.1 eV of VASP's. Its effect on the slabs is untested. ", "warnings": ["Alone, the slab of SiGe has states deep in its gap, as a face that isn't fully reconstructed does. Its bare levels, the dipole and the work may therefore be far from a real surface's, and so may the line-up where the crystals hardly bond."]}, "run_times": ["structure search with the learned potential PET-MAD and D3 (33 atoms): 113 s on 16 vCPUs (AMD EPYC).", "r²SCAN+rVV10 potentials and edges of a bulk crystal in our DFT code (2 atoms): 3 s on 16 vCPUs (AMD EPYC).", "HSE06 band edges of a bulk crystal in our DFT code (2 atoms): 4 s on 16 vCPUs (AMD EPYC).", "r²SCAN+rVV10 relaxation of a slab in our DFT code, 2 runs (7 to 33 atoms): 85 to 402 s each on 16 vCPUs (Intel Xeon).", "r²SCAN+rVV10 single point of a slab in our DFT code, 2 runs (7 to 33 atoms): 55 to 438 s each on 16 vCPUs (Intel Xeon).", "r²SCAN+rVV10 relaxation of a slab in our DFT code (26 atoms): 35 s on 16 vCPUs (Intel Xeon).", "r²SCAN+rVV10 single point of a slab in our DFT code (26 atoms): 37 s on 16 vCPUs (Intel Xeon)."]}